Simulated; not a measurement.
{"material": "amorphous Mn₇₁B₂₉", "family": "amorphous alloys with manganese", "design": {"base": "Mn", "second": "B", "second_percent": 29, "third": null, "third_percent": 0, "fourth": null, "fourth_percent": 0}, "nominal_atomic_percent": {"B": 29.0, "Mn": 71.0}, "method": "One cell of this glass, which learned potentials quenched from the melt and DFT then relaxed. One cell's values scatter about the glass's. So fast a quench leaves more disorder than a real glass has, and the composition may really crystallise or unmix. VASP then calculated the cells in r²SCAN at one k-point, with collinear spin from a ferromagnetic start. A learned potential proposes how the ions follow a strain, and directions in which it slides are pinned. That can leave one cell's modulus a fifth too high. The moduli are Voigt's averages, an upper bound. Neighbours are counted within the mean of their solid-angle shells, and their means are over the atoms. The mean bond length averages each kind of bond's median. The formation energy is from the elements' crystals and molecules, with no correction. Manganese's is antiferromagnetic γ-Mn, which r²SCAN put 0.12 eV per atom below the one collinear state that was tried of its real form, α-Mn.", "check_against_measurements": {"summary": "No magnetisation of this sort of alloy was compared with measurement. The spins were held collinear, and each calculation started from a ferromagnet. No other arrangement was tried, so this may not be even the calculation's own lowest state. A real alloy of this sort may be non-collinear, a spin glass or not ferromagnetic at all, so its magnetisation may be far lower, and its density and stiffness may differ with that.", "properties": {}}, "caution": "Some of these results are doubtful; see the notes after them.", "atoms_in_the_cell": {"B": 29, "Mn": 71}, "density_g_per_cm3": 6.314, "mean_coordination": 11.96, "mean_bond_length_angstrom": 2.499, "formation_energy_ev_per_atom": 0.02, "failures": ["It gave no elastic constants. The learned potential, which proposes the ions' moves, kept sliding into other minima.", "The run was lost."], "structure_from_the_learned_potential": {"cubic_cell_side_angstrom": 10.296, "positions_angstrom": {"B": [[7.302, 6.066, 3.407], [2.088, 6.415, 8.086], [5.192, 2.436, 4.156], [2.348, 7.811, 0.364], [3.672, 3.776, 0.515], [3.73, 2.486, 7.788], [7.584, 8.111, 7.061], [0.131, 7.172, 5.231], [0.017, 0.27, 2.533], [5.16, 6.306, 9.337], [8.179, 3.351, 0.688], [6.486, 8.825, 0.015], [4.814, 9.778, 4.888], [4.845, 0.102, 8.191], [1.185, 9.144, 8.002], [9.045, 3.227, 2.277], [9.185, 6.942, 0.653], [7.311, 7.813, 3.771], [8.787, 6.62, 7.677], [8.268, 9.693, 7.56], [0.15, 2.075, 2.221], [2.769, 7.114, 1.927], [6.188, 4.252, 7.186], [1.477, 9.31, 9.865], [4.967, 9.715, 9.89], [1.964, 10.259, 2.847], [1.073, 4.919, 9.332], [1.917, 4.294, 0.741], [10.153, 5.46, 4.751]], "Mn": [[6.291, 5.454, 5.439], [8.225, 9.637, 2.889], [8.313, 5.19, 1.589], [4.369, 3.862, 6.136], [4.503, 1.355, 5.933], [3.043, 5.827, 9.947], [2.297, 2.962, 9.389], [6.357, 10.127, 6.664], [5.299, 6.772, 2.986], [8.443, 2.505, 9.056], [3.188, 5.005, 2.388], [3.152, 3.149, 4.084], [1.932, 4.801, 5.252], [8.21, 8.063, 9.224], [8.7, 1.277, 1.083], [3.921, 0.778, 3.349], [5.977, 2.235, 7.841], [0.62, 4.142, 3.036], [8.248, 9.326, 5.275], [2.336, 2.405, 1.715], [8.378, 1.488, 6.832], [6.517, 0.732, 4.248], [4.65, 4.153, 8.839], [4.168, 6.379, 7.326], [2.481, 4.458, 7.596], [5.669, 8.303, 8.422], [5.916, 7.91, 5.546], [0.941, 0.805, 0.607], [1.51, 6.682, 3.644], [4.335, 1.54, 9.802], [0.298, 5.727, 7.014], [6.98, 0.305, 9.138], [5.429, 5.106, 0.93], [10.206, 3.278, 5.552], [9.837, 0.008, 8.901], [3.205, 9.901, 0.963], [9.033, 1.616, 3.943], [0.842, 6.068, 1.157], [3.267, 8.504, 3.671], [5.576, 4.422, 3.518], [2.141, 2.362, 6.317], [3.861, 6.183, 4.821], [3.083, 8.269, 8.78], [8.361, 6.681, 5.508], [9.219, 5.372, 9.402], [6.999, 4.492, 9.349], [4.022, 9.063, 6.669], [6.726, 6.264, 7.728], [0.534, 7.42, 9.231], [7.02, 2.662, 2.645], [4.697, 7.741, 0.652], [2.552, 10.271, 5.293], [8.378, 4.402, 4.093], [9.416, 9.125, 0.844], [0.042, 3.37, 0.469], [7.295, 7.641, 1.556], [4.706, 2.664, 2.017], [1.936, 7.75, 6.33], [9.379, 7.022, 3.096], [6.045, 0.267, 1.385], [5.678, 9.066, 3.129], [6.826, 2.955, 5.425], [0.32, 0.502, 6.366], [8.339, 4.376, 6.991], [9.807, 8.328, 6.972], [2.528, 0.531, 8.135], [0.479, 9.176, 4.27], [1.103, 8.642, 1.828], [6.291, 2.531, 0.201], [0.196, 3.129, 8.031], [1.297, 1.605, 3.991]]}}, "structure_relaxed_by_dft": {"cubic_cell_side_angstrom": 10.348, "positions_angstrom": {"B": [[7.392, 6.033, 3.255], [2.044, 6.437, 8.315], [5.184, 2.413, 4.214], [2.255, 7.884, 0.279], [3.695, 3.89, 0.521], [3.745, 2.494, 7.896], [7.614, 8.109, 7.013], [0.11, 7.202, 5.252], [10.331, 0.322, 2.497], [5.337, 6.274, 9.451], [8.235, 3.4, 0.715], [6.592, 8.942, 0.151], [4.764, 9.788, 4.798], [4.914, 10.317, 8.369], [1.23, 9.207, 7.998], [9.108, 3.254, 2.312], [9.389, 7.166, 0.654], [7.349, 7.784, 3.688], [8.762, 6.571, 7.615], [8.305, 9.663, 7.568], [0.177, 2.134, 2.219], [2.658, 7.218, 1.797], [6.295, 4.237, 7.369], [1.516, 9.412, 9.823], [5.023, 9.734, 10.03], [1.897, 10.23, 2.757], [1.187, 5.044, 9.42], [1.972, 4.399, 0.678], [10.099, 5.536, 4.711]], "Mn": [[6.273, 5.465, 5.477], [8.317, 9.743, 2.923], [8.621, 5.198, 1.594], [4.465, 3.883, 6.288], [4.415, 1.338, 5.967], [3.138, 5.923, 10.072], [2.306, 2.947, 9.493], [6.329, 10.082, 6.808], [5.319, 6.735, 3.04], [8.522, 2.355, 9.174], [3.211, 5.176, 2.383], [3.198, 3.17, 4.139], [1.891, 4.885, 5.156], [8.152, 7.953, 9.143], [8.742, 1.394, 1.245], [3.919, 0.763, 3.286], [5.99, 2.216, 7.922], [0.607, 4.212, 3.032], [8.275, 9.318, 5.312], [2.365, 2.55, 1.753], [8.38, 1.378, 6.737], [6.518, 0.675, 4.362], [4.729, 4.163, 8.968], [4.172, 6.423, 7.634], [2.552, 4.504, 7.681], [5.711, 8.306, 8.649], [6.003, 7.958, 5.464], [0.932, 0.89, 0.525], [1.469, 6.772, 3.637], [4.322, 1.48, 9.946], [0.312, 5.73, 6.98], [7.1, 0.19, 9.228], [5.555, 5.137, 1.033], [10.208, 3.336, 5.555], [9.92, 10.302, 8.882], [3.165, 9.876, 0.95], [9.048, 1.637, 3.973], [0.893, 6.158, 1.082], [3.301, 8.542, 3.391], [5.552, 4.384, 3.611], [2.162, 2.416, 6.431], [3.826, 6.322, 5.013], [3.138, 8.377, 8.873], [8.406, 6.7, 5.465], [9.454, 5.526, 9.428], [7.166, 4.696, 9.467], [4.115, 8.911, 6.728], [6.7, 6.321, 7.66], [0.566, 7.578, 9.277], [7.087, 2.643, 2.716], [4.722, 7.751, 0.667], [2.556, 10.042, 5.361], [8.412, 4.444, 4.062], [8.831, 9.346, 0.632], [0.076, 3.46, 0.494], [7.27, 7.37, 1.386], [4.76, 2.699, 1.995], [1.919, 7.686, 6.536], [9.355, 7.177, 3.048], [6.163, 0.413, 1.336], [5.77, 9.048, 3.012], [6.792, 2.972, 5.474], [0.416, 0.498, 6.472], [8.385, 4.407, 7.06], [9.862, 8.354, 7.014], [2.624, 0.505, 8.238], [0.356, 9.195, 4.261], [0.828, 8.712, 1.644], [6.378, 2.661, 0.203], [0.236, 3.213, 8.079], [1.292, 1.507, 3.976]]}}, "notes_on_the_results": {"known_limit": "The mean bond length averages each kind of bond's median length, by their numbers. So it isn't a true mean, and can't show a tail of long bonds. This method's moduli of metallic glasses are probably too high for r²SCAN, because DFT's stresses are taken along the ions' moves that a learned potential proposes. "}, "run_times": ["melt and quench on the learned potential PET-OMat-S 1.0 (with VASP's single points, to correct its pressure), 4 runs (100 atoms): 5,419 to 7,534 s each on 16 vCPUs (AMD EPYC).", "r²SCAN relaxation in VASP, 4 runs (100 atoms): 15,086 to 29,358 s each on 16 vCPUs (AMD EPYC, Intel Xeon).", "a step, with no result, 2 runs: 2,766 to 3,152 s each on 60 vCPUs (Intel Xeon)."]}